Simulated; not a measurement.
{"formula": "Hf2Ti3Ir", "space_group": "P6_3/mmc", "property": "magnetic ordering temperature, exchange couplings and magnons", "method": {"name": "r²SCAN linear response, with a classical Monte Carlo", "program": "The DFT code and UppASD 6.0.2"}, "notes": ["The spins are turned slightly, with all the electrons free to relax, and the energy is mapped on E = −Σ J e·e over pairs of unit vectors, so a positive J favours parallel spins.", "The Curie–Weiss temperature is much rougher than an ordering temperature, and can have the wrong sign where couplings compete.", "A coupling's neighbours are the number of such pairs that an atom of its first site has, on average.", "The values leave out spin–orbit coupling."], "caution": "Some of these results are doubtful; see the notes after them.", "values": {"curie_temperature_K": 31, "mean_field_temperature_K": 40, "curie_weiss_temperature_K": 40, "model_keeps_the_order": true, "magnon_bandwidth_meV": 94, "spin_wave_stiffness_meV_Å2": 154, "exchange_stiffness_pJ_per_m": 0.54, "mean_spins_with_what_they_induce_μB": {"Ti": 0.32}, "chief_couplings": [{"pair": "Ti–Ti", "distance_Å": 2.72, "neighbours": 2, "J_meV": 0.76}, {"pair": "Ti–Ti", "distance_Å": 2.79, "neighbours": 2, "J_meV": 1.7}, {"pair": "Ti–Ti", "distance_Å": 4.77, "neighbours": 4, "J_meV": 0.84}, {"pair": "Ti–Ti", "distance_Å": 5.23, "neighbours": 2, "J_meV": 0.48}, {"pair": "Ti–Ti", "distance_Å": 5.51, "neighbours": 4, "J_meV": 0.23}, {"pair": "Ti–Ti", "distance_Å": 5.51, "neighbours": 2, "J_meV": -0.04}, {"pair": "Ti–Ti", "distance_Å": 5.87, "neighbours": 8, "J_meV": 0.12}, {"pair": "Ti–Ti", "distance_Å": 7.54, "neighbours": 2, "J_meV": 0.12}]}, "structure": {"cell": {"a": 5.51, "c": 8.222}, "sites": [["Hf", "4f", "1/3", "2/3", 0.0643], ["Ti", "6h", 0.831, 0.662, 0.25], ["Ir", "2a", 0, 0, 0]], "relaxed_in": "r²SCAN", "starting_structure": "a guess, made by putting other elements into another crystal's structure, and relaxing or resizing it with learned potentials"}, "ground_state": {"method": "r²SCAN", "program": "dft", "energy_above_hull_meV_per_atom": 0, "magnetic_order": "ferromagnetic", "kind_of_order_is_decided_in_this_method": false}, "notes_on_the_results": {"notes": ["No d or f shell in it has a moment of over 0.25 μB, so the model takes the atoms with the largest moments for its spins. Such moments needn't act as rigid spins, so its temperatures may be far off.", "In this calculation it is a metal. The moment on Hf (0.12 μB) counts as induced, and not as a spin. Induced moments are by Hirshfeld's partitioning.", "All of one atom's couplings add up to: Ti +10.4 meV. The model fades them out between 12 and 24 Å, and each sum is of the faded ones, though the chief couplings are given whole.", "In the model this order is stable against every small turn, so no spiral, canting or other order lies lower.", "Moments this small change their size as they turn, which the model leaves out, so the temperatures may be wrong by a factor of two or more.", "The magnons are from linear spin-wave theory without anisotropy. The higher magnons would be broadened by the electrons' spin flips. The model holds these small moments at a fixed size, so its magnons may be far off.", "The response is on a k-mesh of 486 points, with a smearing of 0.1 eV.", "A metal's distant couplings converge slowly. In our test on 142 metals of up to 16 atoms, by the force theorem, a k-mesh 1.5 times as fine, with the couplings faded out by 36 Å, changed the mean-field temperature by a median 1%. It changed those stiffnesses and magnon speeds that we would give as values by a median 3%, and one in ten by over 14%, and it reversed the order's stability against small turns in 9 of the metals.", "The remaining notes are on the crystal's structure and ground state.", "The gap with spin–orbit coupling isn't given, since it didn't pass our checks.", "The magnetic order is undecided, since the lowest states are too close to rank with confidence. DFT often gives a metal weak moments that the real one lacks, so this one's may not be real."]}, "run_times": {"this_property": ["r²SCAN single point (12 atoms, 100 k-points, spin-polarised, light settings): 13 s on 4 vCPUs (AMD EPYC).", "r²SCAN single point with exchange couplings (12 atoms, 486 k-points, spin-polarised): 7.8 min on 16 vCPUs (Intel Xeon).", "UppASD, classical Heisenberg Monte Carlo temperature scan with the model's ground state and spin waves (6 spins and 4,806 couplings per cell, supercells of some thousands of spins): 3.7 min on 4 vCPUs (AMD EPYC).", "Together these used 2.3 vCPU-hours."]}}